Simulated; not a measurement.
{"formula": "RhPd3Sn2", "space_group": "Pmc2_1", "property": "plasma frequency and Fermi velocity", "method": {"name": "r²SCAN", "program": "The DFT code and BoltzTraP2 26.3.1", "known_error": "In our tests on 28 metals, its plasma frequencies missed the measured ones by 13% in the median and were mostly too high, most of all in the magnets Fe and FeSn, at 1.7 and 2.6 times the measured."}, "notes": ["BoltzTraP2 interpolated the bands from 1176 irreducible k-points. The sums over the Fermi surface are at 300 K, without spin–orbit coupling. The plasma frequency is Drude's, unscreened. All electrons are taken to have one mean free path λ, which isn't calculated. Correlations that make electrons heavier are left out."], "values": {"plasma_frequency_eV": 3.16, "rms_fermi_velocity_1e5_m_per_s": 4.99, "resistivity_times_mean_free_path_1e-16_ohm_m2": 26.2, "lowest_plasma_frequency_eV": 2.54, "highest_plasma_frequency_eV": 3.96, "resistivity_times_mean_free_path_along_best_axis_1e-16_ohm_m2": 16.7, "resistivity_times_mean_free_path_along_worst_axis_1e-16_ohm_m2": 41.4}, "structure": {"cell": {"a": 4.206, "b": 8.188, "c": 5.765}, "sites": [["Pd", "2a", 0, 0.0406, 0], ["Pd", "2a", 0, 0.3126, 0.4062], ["Pd", "2b", 0.5, 0.1851, 0.7216], ["Rh", "2b", 0.5, 0.4566, 0.1167], ["Sn", "2a", 0, 0.3668, 0.861], ["Sn", "2b", 0.5, 0.1439, 0.2575]], "relaxed_in": "r²SCAN", "starting_structure": "a guess, made by putting other elements into a known structure and scaling its cell"}, "ground_state": {"method": "r²SCAN", "program": "dft", "energy_above_hull_meV_per_atom": 2, "magnetic_order": "none"}, "notes_on_the_results": {"notes": ["The plasma frequency is 3.96 eV along a, 2.79 along b and 2.54 along c, with a root mean square of 3.16. On their own k-mesh, these sums have 0.25 states per eV and atom at the Fermi level.", "The resistivity times λ is 16.7 × 10⁻¹⁶ Ω m² along a, 32.6 along b and 41.4 along c, with a harmonic mean of 26.2."]}, "run_times": {"this_property": ["r²SCAN single point with band energies, 8 runs (12 atoms, 240 k-points): from 22 s (bands at 80 k-points) to 1.7 min (bands at 320 k-points) on 16 vCPUs, summing to 6.0 min.", "BoltzTraP2, band interpolation and Boltzmann transport, 4 runs (12 atoms, 6 bands): from 4 s (80 irreducible k-points) to 10 s (1,176 irreducible k-points) on 4 vCPUs (AMD EPYC), summing to 22 s.", "Together these used 98 vCPU-minutes."]}}